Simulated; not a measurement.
{"series": "Paramagnetic defects on a site of In in crystalline InGaZnO₄, with Ga and Zn ordered in rows, at the charge 0", "what_changes": "what is there (a small v is a vacancy)", "about": "These values are gathered from the members' own records, and the series may have further members that aren't given here. A pair of members is compared in the methods that have both. The methods disagree on it if two put it in opposite orders, each by more than any stated margin, and it's otherwise too close to tell if one is within that margin. Signs are counted likewise. A percentage is null where the mean size is within the margin. Agreement between methods doesn't show that they're right.", "quantities": [{"quantity": "the principal hyperfine coupling of ⁶⁹Ga, for the shell and along the axis where it's largest in HSE06, in MHz", "methods_and_checks": ["These are calculated by DFT in VASP, in HSE06, a dielectric-dependent PBE0, r²SCAN and PBEsol, all at HSE06's static structure, with no spin–orbit coupling. Even in the hybrids, a small isotropic part can be off by tens of per cent or more for that reason, as each record's tests on radicals show. Each cell has one k-point. For the same spin density a coupling goes as 1/S. Against measured couplings, HSE06's median error in size was 7% for nuclei other than transition-metal guests' own, which passed our check, and 39% for those, which missed it: d³ and d⁵ ions were too small, and the d⁷ and d⁸ ions of Co, Ni and Cu too large."], "members": [{"member": "Zn_In, S = 1/2", "note": "on site 1 of In's 2 kinds (6 O at a mean 2.19 Å in the crystal)", "HSE06": -4.76, "DD-PBE0": -4.69, "r²SCAN": -7.15, "PBEsol": -6.34}, {"member": "v_In, S = 1/2", "note": "on site 2 of In's 2 kinds (6 O at a mean 2.19 Å in the crystal); perhaps not the lowest state", "HSE06": -14.8, "DD-PBE0": -14.7, "r²SCAN": -17.5, "PBEsol": -15.9}], "agreement": {"margin": 1.0, "all methods": {"on_each_member's_sign": {"agree": 2, "disagree": 0}, "on_each_pair's_order": {"agree": 1, "disagree": 0}}, "DD-PBE0 against HSE06": {"on_each_member's_sign": {"agree": 2, "disagree": 0}, "on_each_pair's_order": {"agree": 1, "disagree": 0}, "mean_difference": 0.085, "mean_absolute_difference_as_percent_of_the_mean_size": 0.9, "mean_absolute_difference_in_changes_between_members_as_percent_of_their_mean_size": 0.3}, "r²SCAN against HSE06": {"on_each_member's_sign": {"agree": 2, "disagree": 0}, "on_each_pair's_order": {"agree": 1, "disagree": 0}, "mean_difference": -2.54, "mean_absolute_difference_as_percent_of_the_mean_size": 26.0, "mean_absolute_difference_in_changes_between_members_as_percent_of_their_mean_size": 3.1}, "PBEsol against HSE06": {"on_each_member's_sign": {"agree": 2, "disagree": 0}, "on_each_pair's_order": {"agree": 1, "disagree": 0}, "mean_difference": -1.34, "mean_absolute_difference_as_percent_of_the_mean_size": 13.7, "mean_absolute_difference_in_changes_between_members_as_percent_of_their_mean_size": 4.8}}}, {"quantity": "the principal hyperfine coupling of ¹¹⁵In, for the shell and along the axis where it's largest in HSE06, in MHz", "methods_and_checks": ["These are calculated by DFT in VASP, in HSE06, a dielectric-dependent PBE0, r²SCAN and PBEsol, all at HSE06's static structure, with no spin–orbit coupling. Even in the hybrids, a small isotropic part can be off by tens of per cent or more for that reason, as each record's tests on radicals show. Each cell has one k-point. For the same spin density a coupling goes as 1/S. Against measured couplings, HSE06's median error in size was 7% for nuclei other than transition-metal guests' own, which passed our check, and 39% for those, which missed it: d³ and d⁵ ions were too small, and the d⁷ and d⁸ ions of Co, Ni and Cu too large."], "members": [{"member": "Zn_In, S = 1/2", "note": "on site 1 of In's 2 kinds (6 O at a mean 2.19 Å in the crystal)", "HSE06": -66.0, "DD-PBE0": -65.2, "r²SCAN": -52.8, "PBEsol": -44.9}, {"member": "v_In, S = 1/2", "note": "on site 2 of In's 2 kinds (6 O at a mean 2.19 Å in the crystal); perhaps not the lowest state", "HSE06": -23.3, "DD-PBE0": -22.6, "r²SCAN": -30.4, "PBEsol": -30.3}], "agreement": {"margin": 1.0, "all methods": {"on_each_member's_sign": {"agree": 2, "disagree": 0}, "on_each_pair's_order": {"agree": 1, "disagree": 0}}, "DD-PBE0 against HSE06": {"on_each_member's_sign": {"agree": 2, "disagree": 0}, "on_each_pair's_order": {"agree": 1, "disagree": 0}, "mean_difference": 0.75, "mean_absolute_difference_as_percent_of_the_mean_size": 1.7, "mean_absolute_difference_in_changes_between_members_as_percent_of_their_mean_size": 0.2}, "r²SCAN against HSE06": {"on_each_member's_sign": {"agree": 2, "disagree": 0}, "on_each_pair's_order": {"agree": 1, "disagree": 0}, "mean_difference": 3.05, "mean_absolute_difference_as_percent_of_the_mean_size": 22.7, "mean_absolute_difference_in_changes_between_members_as_percent_of_their_mean_size": 47.5}, "PBEsol against HSE06": {"on_each_member's_sign": {"agree": 2, "disagree": 0}, "on_each_pair's_order": {"agree": 1, "disagree": 0}, "mean_difference": 7.05, "mean_absolute_difference_as_percent_of_the_mean_size": 31.5, "mean_absolute_difference_in_changes_between_members_as_percent_of_their_mean_size": 65.8}}}, {"quantity": "the principal hyperfine coupling of ¹⁷O, for the shell and along the axis where it's largest in HSE06, in MHz", "methods_and_checks": ["These are calculated by DFT in VASP, in HSE06, a dielectric-dependent PBE0, r²SCAN and PBEsol, all at HSE06's static structure, with no spin–orbit coupling. Even in the hybrids, a small isotropic part can be off by tens of per cent or more for that reason, as each record's tests on radicals show. Each cell has one k-point. For the same spin density a coupling goes as 1/S. Against measured couplings, HSE06's median error in size was 7% for nuclei other than transition-metal guests' own, which passed our check, and 39% for those, which missed it: d³ and d⁵ ions were too small, and the d⁷ and d⁸ ions of Co, Ni and Cu too large."], "members": [{"member": "Zn_In, S = 1/2", "note": "on site 1 of In's 2 kinds (6 O at a mean 2.19 Å in the crystal)", "HSE06": -87.2, "DD-PBE0": -87.4, "r²SCAN": -73.2, "PBEsol": -52.3}, {"member": "v_In, S = 1/2", "note": "on site 2 of In's 2 kinds (6 O at a mean 2.19 Å in the crystal); perhaps not the lowest state", "HSE06": -224.0, "DD-PBE0": -224.0, "r²SCAN": -241.0, "PBEsol": -179.0}], "agreement": {"margin": 1.0, "all methods": {"on_each_member's_sign": {"agree": 2, "disagree": 0}, "on_each_pair's_order": {"agree": 1, "disagree": 0}}, "DD-PBE0 against HSE06": {"on_each_member's_sign": {"agree": 2, "disagree": 0}, "on_each_pair's_order": {"agree": 1, "disagree": 0}, "mean_difference": -0.1, "mean_absolute_difference_as_percent_of_the_mean_size": 0.1, "mean_absolute_difference_in_changes_between_members_as_percent_of_their_mean_size": 0.1}, "r²SCAN against HSE06": {"on_each_member's_sign": {"agree": 2, "disagree": 0}, "on_each_pair's_order": {"agree": 1, "disagree": 0}, "mean_difference": -1.5, "mean_absolute_difference_as_percent_of_the_mean_size": 10.0, "mean_absolute_difference_in_changes_between_members_as_percent_of_their_mean_size": 22.7}, "PBEsol against HSE06": {"on_each_member's_sign": {"agree": 2, "disagree": 0}, "on_each_pair's_order": {"agree": 1, "disagree": 0}, "mean_difference": 40.0, "mean_absolute_difference_as_percent_of_the_mean_size": 25.7, "mean_absolute_difference_in_changes_between_members_as_percent_of_their_mean_size": 7.4}}}, {"quantity": "the principal hyperfine coupling of ⁶⁷Zn, for the shell and along the axis where it's largest in HSE06, in MHz", "methods_and_checks": ["These are calculated by DFT in VASP, in HSE06, a dielectric-dependent PBE0, r²SCAN and PBEsol, all at HSE06's static structure, with no spin–orbit coupling. Even in the hybrids, a small isotropic part can be off by tens of per cent or more for that reason, as each record's tests on radicals show. Each cell has one k-point. For the same spin density a coupling goes as 1/S. Against measured couplings, HSE06's median error in size was 7% for nuclei other than transition-metal guests' own, which passed our check, and 39% for those, which missed it: d³ and d⁵ ions were too small, and the d⁷ and d⁸ ions of Co, Ni and Cu too large."], "members": [{"member": "Zn_In, S = 1/2", "note": "on site 1 of In's 2 kinds (6 O at a mean 2.19 Å in the crystal). The a of Zn is rough here, as it leaves out the core's polarisation. VASP's term for that is 12% of it in r²SCAN and 20% of it in PBEsol.", "HSE06": -129.0, "DD-PBE0": -130.0, "r²SCAN": -83.7}, {"member": "v_In, S = 1/2", "note": "on site 2 of In's 2 kinds (6 O at a mean 2.19 Å in the crystal); perhaps not the lowest state", "HSE06": -5.74, "DD-PBE0": -5.68, "r²SCAN": -7.69, "PBEsol": -7.29}]}]}